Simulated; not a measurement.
{"title": "Ordered monolayers of R–NH₂ (R = butyl) on bare Al(111)", "method": "Plane-wave PAW DFT in VASP 6.6.1, at 0 K with no vibrations. rev-vdW-DF2 relaxed the structures, and r²SCAN+rVV10, optB88-vdW and BEEF-vdW are single points on those. The three vdW-DFs use VASP's recommended PAW datasets at 500 eV, and r²SCAN+rVV10 harder ones at 600 eV. The single points have real-space projectors, a dipole correction and on a metal a finer mesh of k-points than the relaxations. Smearing is Gaussian, of 0.15 eV on a metal and otherwise 0.03, and energies are extrapolated to none. At each density, rigid molecules with extended chains were packed from random starts, the learned potential PET-MAD-S with D3 relaxed and varied the best of those, and DFT relaxed the lowest few. The free molecule is the lowest of up to four conformers, with its chain extended.", "known_errors": "This kind of calculation missed our marks against measured monolayers, each of which was compared at its measured density, or else at the one with the lowest energy per molecule. For 33 layers the change of work function was off by 0.5 to 0.6 eV (69 to 87%, by the functional), mostly too negative, which is about as poor as guessing one value. Only 8 of those were measured from a clean face, and there rev-vdW-DF2 was off by 0.4 eV (56%). The tilts of 22 were off by 23° (109%), mostly too large. The thicknesses of 13 were off by 18%, and the densities of 18 by 19%, both mostly too small. The energies are unchecked. A second, harder search of 55 random layers found a packing over 0.1 eV lower for 3 of them, by up to 0.3 eV (16%). It moved their changes of work function, which depend strongly on the packing, by about 0.14 eV (12%) on average, and by up to 1.6 eV. Finer k-points moved 16 layers' energies by at most 0.02 eV (0.3% on average). The layer is a perfect crystal with at most three molecules in its cell, on a flat face. So small a cell can space the heads unevenly, which overstates a layer's crowding. A real layer has disordered chains, domains and pinholes, and may rebuild the face, as thiolates do on Cu, Ag and Au by binding adatoms. The search started from the stated form of the head, with acidic protons free to move, so another form may be lower. No barrier to forming the layer, or to its falling apart, was calculated. The energies leave out the entropy that a gas loses on binding, and any solvent, so they don't by themselves say which density forms. ", "face": {"name": "bare Al(111)", "made": "The slab was cut from the bulk crystal, with 4 atomic layers. The lowest 2 are held at the bulk's places. It keeps the lattice constants of r²SCAN+rVV10, and was relaxed again in each layer's own cell.", "known_error": "This slab is thin: in single points with six more planes, three layers bound 0.05 to 0.14 eV (3 to 4%) more weakly, and their changes of work function were up to 0.1 eV (8%) more negative."}, "molecule": {"formula": "C₄H₁₁N", "smiles": "NCCCC", "R": "butyl"}, "equation": "R–NH₂ → RNH₂*", "notation": "* marks what is on the face, and a negative energy is downhill from the clean face and the gas. A tilt is from the face's normal, and the thickness runs from the clean face's highest atom to each molecule's highest, both other than H, and is averaged over the cell's molecules. The change of work function is that of the vacuum level over the face, against that under the slab.", "layers": [{"molecules_per_nm²": 4.84, "area_per_molecule_Å²": 20.7, "molecules_in_the_cell": 1, "k_points": "10×10", "energy_of_the_equation_per_molecule_eV": {"rev-vdW-DF2": -0.9, "r²SCAN+rVV10": -0.87, "optB88-vdW": -1.03, "BEEF-vdW": -0.6}, "energy_per_area_in_rev-vdW-DF2_eV_per_nm²": -4.4, "change_of_work_function_eV": {"rev-vdW-DF2": -2.66, "r²SCAN+rVV10": -2.89, "optB88-vdW": -2.66}, "work_function_of_the_clean_slab_eV": {"rev-vdW-DF2": 4.3, "r²SCAN+rVV10": 4.21, "optB88-vdW": 4.26, "BEEF-vdW": 4.32}, "tilt_of_each_tail_degrees": [34], "thickness_Å": 6.7, "gauche_bonds_within_the_cell's_tails": 0, "each_molecule's_bonds_to_the_face_Å": ["N–Al 2.14"], "packings_relaxed_with_the_potential": 56, "DFT's_other_packings_above_it_eV_per_molecule": [0.02, 0.03]}, {"molecules_per_nm²": 4.15, "area_per_molecule_Å²": 24.1, "molecules_in_the_cell": 2, "k_points": "4×9", "energy_of_the_equation_per_molecule_eV": {"rev-vdW-DF2": -0.91, "r²SCAN+rVV10": -0.9, "optB88-vdW": -1.01, "BEEF-vdW": -0.67}, "energy_per_area_in_rev-vdW-DF2_eV_per_nm²": -3.8, "change_of_work_function_eV": {"r²SCAN+rVV10": -2.64, "optB88-vdW": -2.38}, "work_function_of_the_clean_slab_eV": {"rev-vdW-DF2": 4.23, "r²SCAN+rVV10": 4.15, "optB88-vdW": 4.21, "BEEF-vdW": 4.27}, "tilt_of_each_tail_degrees": [10, 11], "thickness_Å": 7.2, "gauche_bonds_within_the_cell's_tails": 0, "each_molecule's_bonds_to_the_face_Å": ["N–Al 2.14", "N–Al 2.13"], "packings_relaxed_with_the_potential": 80, "DFT's_other_packings_above_it_eV_per_molecule": [0.04, 0.1]}, {"molecules_per_nm²": 3.63, "area_per_molecule_Å²": 27.6, "molecules_in_the_cell": 1, "k_points": "8×8", "energy_of_the_equation_per_molecule_eV": {"rev-vdW-DF2": -0.99, "r²SCAN+rVV10": -0.99, "optB88-vdW": -1.11, "BEEF-vdW": -0.7}, "energy_per_area_in_rev-vdW-DF2_eV_per_nm²": -3.6, "change_of_work_function_eV": {"rev-vdW-DF2": -2.38, "r²SCAN+rVV10": -2.53, "optB88-vdW": -2.38}, "work_function_of_the_clean_slab_eV": {"rev-vdW-DF2": 4.25, "r²SCAN+rVV10": 4.17, "optB88-vdW": 4.22, "BEEF-vdW": 4.29}, "tilt_of_each_tail_degrees": [56], "thickness_Å": 5.4, "gauche_bonds_within_the_cell's_tails": 0, "each_molecule's_bonds_to_the_face_Å": ["N–Al 2.14"], "packings_relaxed_with_the_potential": 64, "DFT's_other_packings_above_it_eV_per_molecule": [0.02, 0.06]}], "between_the_densities": {"molecules_per_nm²_with_the_lowest_energy_per_molecule": {"rev-vdW-DF2": 3.63, "r²SCAN+rVV10": 3.63, "optB88-vdW": 3.63, "BEEF-vdW": 3.63}, "one_density_is_within_0.05_eV_of_the_lowest_in_every_method": true, "energy_of_each_added_molecule_eV": {"from 3.63 to 4.15 per nm²": {"rev-vdW-DF2": -0.4, "r²SCAN+rVV10": -0.3, "optB88-vdW": -0.3, "BEEF-vdW": -0.4}, "from 4.15 to 4.84 per nm²": {"rev-vdW-DF2": -0.8, "r²SCAN+rVV10": -0.7, "optB88-vdW": -1.1, "BEEF-vdW": -0.2}}, "note": "An added molecule's energy is a small difference between two layers, which magnifies their errors several times."}, "structure_of_one_layer": {"molecules_per_nm²": 4.84, "cell_Å": [[-4.23, -2.442, 0.0], [0.0, -4.885, 0.0], [0.0, 0.0, 36.0]], "atoms_Å": ["Al -2.82 -3.26 1.00 held", "Al -1.41 -4.07 3.30 held", "Al -0.00 0.03 5.80", "Al -2.82 -3.27 8.12", "Al -1.41 -0.81 1.00 held", "Al 0.00 -1.63 3.30 held", "Al -2.85 -4.90 5.80", "Al -1.40 -0.82 8.12", "Al 0.00 -3.26 1.00 held", "Al -2.82 -1.63 3.30 held", "Al -1.39 -2.45 5.78", "Al -0.02 -3.24 8.37", "N 0.20 -3.43 10.49", "C -0.71 -2.81 11.48", "C -0.36 -3.13 12.94", "C 0.99 -2.59 13.40", "C 1.29 -2.92 14.86", "H 0.21 -4.46 10.58", "H 1.18 -3.11 10.61", "H -1.73 -3.15 11.23", "H -0.69 -1.72 11.30", "H -1.16 -2.71 13.58", "H -0.39 -4.23 13.08", "H 1.01 -1.49 13.25", "H 1.79 -3.00 12.75", "H 0.54 -2.47 15.53", "H 1.27 -4.01 15.03", "H 2.28 -2.55 15.17"]}, "run_times": ["rev-vdW-DF2 relaxation of a molecule in VASP, with the learned potential PET-MAD-S choosing the steps, 2 runs (16 atoms): 189 to 276 s each on 32 vCPUs (AMD EPYC).", "single points of a molecule in VASP, in rev-vdW-DF2, optB88-vdW, BEEF-vdW (16 atoms): 224 s on 32 vCPUs (AMD EPYC).", "single points of a molecule in VASP, in r²SCAN+rVV10 (16 atoms): 197 s on 32 vCPUs (Intel Xeon).", "search over packings with the learned potential PET-MAD-S and D3, 2 runs (28 to 32 atoms): 89 to 118 s each on 16 vCPUs (Intel Xeon).", "rev-vdW-DF2 relaxation in VASP, with the learned potential PET-MAD-S choosing the steps, 14 runs (12 to 32 atoms): 351 to 1,297 s each on 16 vCPUs (AMD EPYC, Intel Xeon).", "single points in VASP, in rev-vdW-DF2, optB88-vdW, BEEF-vdW, 8 runs (12 to 32 atoms): 394 to 1,048 s each on 16 vCPUs (AMD EPYC).", "single points in VASP, in r²SCAN+rVV10, 6 runs (12 to 60 atoms): 702 to 2,252 s each on 32 vCPUs (AMD EPYC).", "single points in VASP, in rev-vdW-DF2, with spin, 2 runs (28 to 32 atoms): 370 to 396 s each on 16 vCPUs (AMD EPYC).", "search over packings with the learned potential PET-MAD-S and D3 (60 atoms): 247 s on 32 vCPUs (Intel Xeon).", "rev-vdW-DF2 relaxation in VASP, with the learned potential PET-MAD-S choosing the steps, 3 runs (60 atoms): 940 to 1,363 s each on 32 vCPUs (AMD EPYC, Intel Xeon).", "single points in VASP, in rev-vdW-DF2, optB88-vdW, BEEF-vdW, 2 runs (60 atoms): 1,503 to 1,657 s each on 32 vCPUs (AMD EPYC).", "single points in VASP, in rev-vdW-DF2, with spin (60 atoms): 703 s on 32 vCPUs (AMD EPYC)."]}